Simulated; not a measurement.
{"material": "Pmmn RuB₂(001) on Pbca ZnAs(001)", "family": "metals on semiconductors and insulators", "design": {"substrate": "ZnAs", "film": "RuB2", "fit": 1}, "method": "One abrupt interface between two stoichiometric slabs in vacuum, at 0 K, with the film strained to the substrate. Indices are on the axes of each space group's standard setting. Each crystal was relaxed beforehand in r²SCAN+rVV10 in VASP. The learned potential PET-MAD ranked its faces and endings, and with D3 chose the arrangement, and but for magnetic metals and some other magnets set the film's thinning and inner displacements and each slab's far face, which DFT holds as they are. r²SCAN+rVV10 in our DFT code (PAW, 480 eV, dipole correction) relaxed up to 6 Å on each side of the interface, and the same atoms of each slab alone, for up to three pairs of endings. The values are those of the pair with the highest work of separation less the cost of its two cuts, which is the potential's less what the bare slabs gain in DFT. Band edges are those of the unstrained bulk crystals in HSE06, plus any spin–orbit shift, lined up by the atoms' potentials in each slab's middle, and followed to the interface along any field there. The spin–orbit shifts of ZnAs are from r²SCAN in VASP.", "check_against_measurements": {"summary": "The barriers were compared with published measurements on 249 pairs, whatever face was measured and with a pair's two barriers related by its measured gap, and were 0.45 eV off for electrons and 0.53 for holes (root mean square), with the largest misses on wide gaps. Their differences between two substrates under one metal beat predicting none, though for electrons only narrowly without the gaps of over 5 eV, but those between two metals on one substrate didn't: they were 0.44 eV off against 0.38, though 70% of those measured at 0.2 eV or more had the right sign. The works were compared with those of 62 pairs, mostly from liquid drops on ceramics or glass and then raised by 28% (the median by which the solid metals' calculated surface energies exceed their liquids' measured surface tensions), and were 0.76 J/m² too high on average, most of all on nitrides, SiC and diamond, and their differences were worse than predicting none (1.04 against 0.54 J/m²). The dipole is unchecked. Where two metals' barriers were calculated to differ by 0.65 eV or more, the measured difference was typically a third of that, so a ranking of metals is the calculation's, and may not hold in real contacts. The 25 electron barriers that were calculated at 0.6 eV or less, with 1.5 eV or more for holes, were 0.5 eV too low on average. About a fifth of the library was added after this comparison: most of its magnets, ordered alloys and semimetals, every crystal of over 24 atoms, and those with Pr, Nd or a noble gas. Eleven electron barriers with those metals, seven of them Cr's, were then 0.77 eV off, or 0.43 without Cr on BN, which was 2.2 eV too low. Three more were stopped unfinished.", "properties": {"electron barrier": {"bar": "missed, with an error in a change of substrate of 0.63 eV, against a bar of 0.40 and 1.31 for predicting no change", "least_change_taken_as_resolved": "0.65 eV"}, "hole barrier": {"bar": "missed, with an error in a change of substrate of 0.80 eV, against a bar of 0.40 and 1.71 for predicting no change", "least_change_taken_as_resolved": "0.8 eV"}}, "failed": {"a barrier's change between two metals on one substrate": "an error of 0.44 eV, against a bar of 0.40 and 0.38 for predicting no change", "work of separation": "an error in a change of 1.04 J/m², against a bar of 0.45 and 0.54 for predicting no change"}}, "known_limit": "Against measurements of liquid metals on crystals with a gap, this method's works of separation did worse than predicting no change. They are those of ideal, clean faces, and can be many times the measured ones, above all on diamond, SiC and nitrides.", "warnings": ["Nothing tests how far the two crystals would react in time, or whether this interface could be grown. Other faces, endings or oxygen contents can give very different values."], "caution": "Some of these results are doubtful; see the notes after them.", "substrate": {"formula": "ZnAs", "space_group": "Pbca", "lattice_lengths_A": [5.661, 7.215, 7.531], "face": "(001)", "cells_in_the_ending": 1, "outer_planes_before_relaxing": "Zn₂As₂, Zn₂As₂ at 1.9 Å", "on_the_relaxed_bare_face": "each element's outermost atom lies at a depth of 0.0 Å for As and 0.6 Å for Zn", "hse06_gap_eV": 0.91, "r2scan_rvv10_gap_without_spin_orbit_coupling_eV": 0.78, "spin_orbit_coupling_included": true, "bare_ionisation_energy_eV": 4.85, "bare_electron_affinity_eV": 3.94}, "film": {"formula": "RuB2", "space_group": "Pmmn", "lattice_lengths_A": [2.861, 4.645, 4.038], "face": "(001)", "cells_in_the_ending": 1, "outer_planes_before_relaxing": "Ru, B₂ at 0.8 Å, B₂ at 2.0 Å, Ru at 2.8 Å", "on_the_relaxed_bare_face": "each element's outermost atom lies at a depth of 0.0 Å for Ru and 0.7 Å for B", "note": "The lattice lengths are the unstrained crystal's, and the bare levels the strained film's.", "bare_work_function_eV": 3.74}, "fit": "6 cells of RuB₂(001) on 2 of ZnAs(001), with [100] along [100], in 81.7 Å² and 204 atoms; the film is strained by +3.5% and −1.1% in the plane and −0.5% along its normal", "values": {"electron_barrier_eV": 0.51, "hole_barrier_eV": 0.4, "work_of_separation_J_per_m2": 2.15, "shortest_distance_across_A": 2.07, "interface_dipole_eV": -0.7}, "standard_errors": {}, "definitions": {"electron_barrier_eV": "The substrate's conduction edge less the Fermi level.", "hole_barrier_eV": "The Fermi level less the substrate's valence edge.", "work_of_separation_J_per_m2": "The energy to part the interface into two relaxed slabs, with the film still strained.", "shortest_distance_across_A": "The shortest distance between an atom of the substrate and one of the film.", "interface_dipole_eV": "How far joining raises the film's levels against the substrate's, from where a common vacuum level puts them."}, "search": ["the learned potential PET-MAD, with D3's dispersion, relaxed 32 placings, and has a work of separation of 2.33 J/m² for this one", "ZnAs ends, before relaxing and in one cell of its face, in Zn₂As₂, Zn₂As₂ at 1.9 Å", "RuB₂ ends, before relaxing and in one cell of its face, in Ru, B₂ at 0.8 Å, B₂ at 2.0 Å, Ru at 2.8 Å"], "other_endings": [], "bonding": "shortest distance across 2.07 Å (B–As, the film's atom first); contacts within 1.17 times their covalent radii and 0.7 Å of both atoms' shortest: B–As 2.4 per nm² at 2.07–2.13 Å, B–Zn 7.3 per nm² at 2.09–2.27 Å, Ru–As 11.0 per nm² at 2.52–2.97 Å, Ru–Zn 6.1 per nm² at 2.55–2.92 Å", "structure": {"cell_A": [[5.661, 0.0, 0.0], [0.0, 14.43, 0.0], [0.0, 0.0, 46.08]], "symbols": "Zn Zn As As As As Zn Zn Zn Zn As As As As Zn Zn Zn Zn As As As As Zn Zn Zn Zn As As As As Zn Zn Zn Zn As As As As Zn Zn Zn Zn As As As As Zn Zn Zn Zn As As As As Zn Zn Zn Zn As As As As Zn Zn Zn Zn As As As As Zn Zn Zn Zn As As As As Zn Zn Zn Zn As As As As Zn Zn Zn Zn As As As As Zn Zn Ru B B B B Ru Ru B B B B Ru Ru B B B B Ru Ru B B B B Ru Ru B B B B Ru Ru B B B B Ru Ru B B B B Ru Ru B B B B Ru Ru B B B B Ru Ru B B B B Ru Ru B B B B Ru Ru B B B B Ru Ru B B B B Ru Ru B B B B Ru Ru B B B B Ru Ru B B B B Ru Ru B B B B Ru Ru B B B B Ru", "substrate_atoms": 96, "positions_from_the_learned_potential_A": [[2.89, 6.19, 7.1], [5.59, 2.58, 7.11], [3.6, 4.0, 6.55], [4.89, 0.39, 6.55], [2.08, 3.06, 8.21], [0.74, 6.67, 8.21], [3.31, 1.01, 8.52], [5.17, 4.62, 8.51], [0.28, 0.87, 10.19], [2.55, 4.47, 10.19], [4.86, 3.09, 10.46], [3.63, 6.69, 10.46], [0.78, 4.14, 11.97], [2.05, 0.53, 11.97], [5.44, 6.38, 12.21], [3.05, 2.77, 12.21], [2.61, 6.38, 13.97], [0.22, 2.77, 13.97], [3.61, 4.14, 14.21], [4.88, 0.53, 14.21], [2.05, 3.07, 15.74], [0.78, 6.68, 15.74], [3.05, 0.84, 15.98], [5.44, 4.44, 15.98], [0.22, 0.84, 17.73], [2.61, 4.44, 17.73], [4.88, 3.07, 17.97], [3.61, 6.68, 17.97], [0.78, 4.14, 19.5], [2.05, 0.53, 19.5], [5.44, 6.38, 19.74], [3.05, 2.77, 19.74], [2.61, 6.38, 21.5], [0.22, 2.77, 21.5], [3.61, 4.14, 21.74], [4.88, 0.53, 21.74], [1.99, 3.17, 23.29], [0.8, 6.57, 23.13], [2.91, 0.95, 23.35], [5.38, 4.41, 23.5], [5.21, 0.6, 25.32], [2.51, 4.55, 25.41], [4.48, 3.0, 25.4], [3.4, 6.82, 25.5], [0.7, 3.83, 26.97], [1.07, 1.4, 27.15], [3.79, 7.19, 27.83], [3.57, 2.58, 27.71], [2.89, 13.41, 7.1], [5.59, 9.8, 7.11], [3.6, 11.21, 6.55], [4.89, 7.61, 6.55], [2.08, 10.28, 8.21], [0.74, 13.88, 8.21], [3.31, 8.22, 8.52], [5.17, 11.83, 8.51], [0.28, 8.08, 10.19], [2.55, 11.69, 10.19], [4.86, 10.3, 10.46], [3.63, 13.91, 10.46], [0.78, 11.36, 11.97], [2.05, 7.75, 11.97], [5.44, 13.59, 12.21], [3.05, 9.99, 12.21], [2.61, 13.59, 13.97], [0.22, 9.99, 13.97], [3.61, 11.36, 14.21], [4.88, 7.75, 14.21], [2.05, 10.29, 15.74], [0.78, 13.9, 15.74], [3.05, 8.05, 15.98], [5.44, 11.66, 15.98], [0.22, 8.05, 17.73], [2.61, 11.66, 17.73], [4.88, 10.29, 17.97], [3.61, 13.9, 17.97], [0.78, 11.36, 19.5], [2.05, 7.75, 19.5], [5.44, 13.59, 19.74], [3.05, 9.99, 19.74], [2.61, 13.59, 21.5], [0.22, 9.99, 21.5], [3.61, 11.36, 21.74], [4.88, 7.75, 21.74], [2.08, 10.38, 23.3], [0.74, 13.95, 23.4], [2.94, 8.12, 23.48], [5.51, 11.69, 23.4], [5.62, 7.62, 25.07], [2.88, 11.71, 25.31], [5.23, 10.01, 25.22], [3.6, 13.68, 26.58], [1.08, 10.88, 26.92], [0.91, 7.29, 27.91], [5.03, 12.22, 27.96], [3.43, 9.46, 26.69], [0.96, 7.35, 39.53], [5.2, 8.89, 38.89], [5.2, 5.81, 38.89], [0.96, 8.31, 37.72], [0.96, 6.39, 37.72], [5.2, 9.75, 36.86], [0.96, 7.35, 35.67], [5.2, 8.81, 34.83], [5.2, 5.89, 34.83], [0.96, 8.29, 33.72], [0.96, 6.4, 33.72], [5.2, 9.76, 32.88], [0.94, 7.35, 31.7], [5.17, 8.81, 30.83], [5.17, 5.88, 30.87], [0.93, 8.29, 29.77], [0.95, 6.37, 29.8], [5.19, 9.72, 28.92], [0.96, 2.54, 39.53], [5.2, 4.08, 38.89], [5.2, 1.0, 38.89], [0.96, 3.5, 37.72], [0.96, 1.58, 37.72], [5.2, 4.94, 36.86], [0.96, 2.54, 35.67], [5.2, 4.0, 34.83], [5.2, 1.08, 34.83], [0.96, 3.48, 33.72], [0.96, 1.59, 33.72], [5.2, 4.94, 32.89], [0.97, 2.53, 31.71], [5.21, 3.99, 30.82], [5.23, 1.09, 30.8], [0.97, 3.42, 29.72], [0.98, 1.69, 29.66], [5.25, 4.95, 28.96], [0.96, 12.16, 39.53], [5.2, 13.7, 38.89], [5.2, 10.62, 38.89], [0.96, 13.12, 37.72], [0.96, 11.2, 37.72], [5.2, 0.13, 36.86], [0.96, 12.16, 35.67], [5.2, 13.62, 34.83], [5.2, 10.7, 34.83], [0.96, 13.1, 33.72], [0.96, 11.21, 33.72], [5.2, 0.14, 32.87], [0.95, 12.18, 31.67], [5.21, 13.63, 30.8], [5.19, 10.7, 30.81], [0.96, 13.05, 29.63], [0.96, 11.29, 29.67], [5.24, 0.21, 28.89], [3.79, 7.35, 39.53], [2.37, 8.89, 38.89], [2.37, 5.81, 38.89], [3.79, 8.31, 37.72], [3.79, 6.39, 37.72], [2.37, 9.75, 36.86], [3.79, 7.35, 35.67], [2.37, 8.81, 34.83], [2.37, 5.89, 34.83], [3.79, 8.29, 33.72], [3.79, 6.4, 33.72], [2.38, 9.76, 32.88], [3.77, 7.35, 31.71], [2.38, 8.81, 30.85], [2.39, 5.88, 30.85], [3.77, 8.26, 29.75], [3.79, 6.4, 29.78], [2.31, 9.7, 28.93], [3.79, 2.54, 39.53], [2.37, 4.08, 38.89], [2.37, 1.0, 38.89], [3.79, 3.5, 37.72], [3.79, 1.58, 37.72], [2.37, 4.94, 36.86], [3.79, 2.54, 35.67], [2.37, 4.0, 34.83], [2.37, 1.08, 34.83], [3.79, 3.48, 33.72], [3.79, 1.59, 33.72], [2.37, 4.94, 32.88], [3.8, 2.53, 31.67], [2.38, 3.99, 30.83], [2.38, 1.07, 30.8], [3.79, 3.47, 29.68], [3.8, 1.65, 29.68], [2.36, 4.96, 28.96], [3.79, 12.16, 39.53], [2.37, 13.7, 38.89], [2.37, 10.62, 38.89], [3.79, 13.12, 37.72], [3.79, 11.2, 37.72], [2.37, 0.13, 36.86], [3.79, 12.16, 35.67], [2.37, 13.62, 34.83], [2.37, 10.7, 34.83], [3.79, 13.1, 33.72], [3.79, 11.21, 33.72], [2.37, 0.13, 32.87], [3.78, 12.15, 31.68], [2.38, 13.62, 30.78], [2.37, 10.71, 30.8], [3.79, 13.06, 29.68], [3.78, 11.27, 29.64], [2.42, 0.19, 28.87]], "relaxed_positions_A": [[2.89, 6.19, 7.1], [5.59, 2.58, 7.11], [3.6, 4.0, 6.55], [4.89, 0.39, 6.55], [2.08, 3.06, 8.21], [0.74, 6.67, 8.21], [3.31, 1.01, 8.52], [5.17, 4.62, 8.51], [0.28, 0.87, 10.19], [2.55, 4.47, 10.19], [4.86, 3.09, 10.46], [3.63, 6.69, 10.46], [0.78, 4.14, 11.97], [2.05, 0.53, 11.97], [5.44, 6.38, 12.21], [3.05, 2.77, 12.21], [2.61, 6.38, 13.97], [0.22, 2.77, 13.97], [3.61, 4.14, 14.21], [4.88, 0.53, 14.21], [2.05, 3.07, 15.74], [0.78, 6.68, 15.74], [3.05, 0.84, 15.98], [5.44, 4.44, 15.98], [0.22, 0.84, 17.73], [2.61, 4.44, 17.73], [4.88, 3.07, 17.97], [3.61, 6.68, 17.97], [0.78, 4.14, 19.5], [2.05, 0.53, 19.5], [5.44, 6.38, 19.74], [3.05, 2.77, 19.74], [2.61, 6.38, 21.5], [0.22, 2.77, 21.5], [3.61, 4.14, 21.74], [4.88, 0.53, 21.74], [1.99, 3.16, 23.28], [0.8, 6.54, 23.1], [2.95, 0.95, 23.41], [5.36, 4.4, 23.52], [5.21, 0.58, 25.28], [2.47, 4.52, 25.47], [4.48, 2.98, 25.39], [3.45, 6.77, 25.49], [0.62, 3.83, 26.97], [1.01, 1.38, 27.13], [3.75, 7.16, 27.85], [3.51, 2.51, 27.72], [2.89, 13.41, 7.1], [5.59, 9.8, 7.11], [3.6, 11.21, 6.55], [4.89, 7.61, 6.55], [2.08, 10.28, 8.21], [0.74, 13.88, 8.21], [3.31, 8.22, 8.52], [5.17, 11.83, 8.51], [0.28, 8.08, 10.19], [2.55, 11.69, 10.19], [4.86, 10.3, 10.46], [3.63, 13.91, 10.46], [0.78, 11.36, 11.97], [2.05, 7.75, 11.97], [5.44, 13.59, 12.21], [3.05, 9.99, 12.21], [2.61, 13.59, 13.97], [0.22, 9.99, 13.97], [3.61, 11.36, 14.21], [4.88, 7.75, 14.21], [2.05, 10.29, 15.74], [0.78, 13.9, 15.74], [3.05, 8.05, 15.98], [5.44, 11.66, 15.98], [0.22, 8.05, 17.73], [2.61, 11.66, 17.73], [4.88, 10.29, 17.97], [3.61, 13.9, 17.97], [0.78, 11.36, 19.5], [2.05, 7.75, 19.5], [5.44, 13.59, 19.74], [3.05, 9.99, 19.74], [2.61, 13.59, 21.5], [0.22, 9.99, 21.5], [3.61, 11.36, 21.74], [4.88, 7.75, 21.74], [2.08, 10.36, 23.28], [0.75, 13.93, 23.37], [2.91, 8.1, 23.54], [5.52, 11.66, 23.44], [5.7, 7.59, 25.08], [2.97, 11.64, 25.34], [5.25, 9.97, 25.26], [3.6, 13.67, 26.62], [1.12, 10.89, 26.95], [0.88, 7.21, 27.94], [5.02, 12.2, 28.01], [3.4, 9.34, 26.66], [0.95, 7.36, 39.55], [5.2, 8.9, 38.91], [5.2, 5.82, 38.91], [0.95, 8.32, 37.74], [0.95, 6.4, 37.74], [5.2, 9.76, 36.88], [0.95, 7.36, 35.69], [5.2, 8.82, 34.85], [5.2, 5.9, 34.85], [0.95, 8.3, 33.74], [0.95, 6.41, 33.74], [5.2, 9.76, 32.89], [0.95, 7.37, 31.72], [5.17, 8.82, 30.85], [5.17, 5.89, 30.89], [0.93, 8.3, 29.77], [0.95, 6.38, 29.84], [5.19, 9.73, 28.94], [0.95, 2.55, 39.55], [5.2, 4.09, 38.91], [5.2, 1.01, 38.91], [0.95, 3.51, 37.74], [0.95, 1.59, 37.74], [5.2, 4.95, 36.88], [0.95, 2.55, 35.69], [5.2, 4.01, 34.85], [5.2, 1.09, 34.85], [0.95, 3.49, 33.74], [0.95, 1.6, 33.74], [5.2, 4.95, 32.9], [0.97, 2.54, 31.73], [5.22, 3.98, 30.83], [5.24, 1.09, 30.82], [0.97, 3.41, 29.73], [0.98, 1.7, 29.69], [5.26, 4.98, 28.97], [0.95, 12.17, 39.55], [5.2, 13.71, 38.91], [5.2, 10.63, 38.91], [0.95, 13.13, 37.74], [0.95, 11.21, 37.74], [5.2, 0.14, 36.88], [0.95, 12.17, 35.69], [5.2, 13.63, 34.85], [5.2, 10.71, 34.85], [0.95, 13.11, 33.74], [0.95, 11.22, 33.74], [5.2, 0.14, 32.89], [0.95, 12.2, 31.69], [5.2, 13.64, 30.82], [5.19, 10.72, 30.82], [0.96, 13.05, 29.63], [0.95, 11.31, 29.7], [5.24, 0.21, 28.89], [3.78, 7.36, 39.55], [2.37, 8.9, 38.91], [2.37, 5.82, 38.91], [3.78, 8.32, 37.74], [3.78, 6.4, 37.74], [2.37, 9.76, 36.88], [3.78, 7.36, 35.69], [2.37, 8.82, 34.85], [2.37, 5.9, 34.85], [3.78, 8.3, 33.74], [3.78, 6.41, 33.74], [2.37, 9.77, 32.89], [3.78, 7.36, 31.73], [2.38, 8.83, 30.85], [2.39, 5.89, 30.87], [3.77, 8.28, 29.76], [3.79, 6.4, 29.8], [2.3, 9.72, 28.93], [3.78, 2.55, 39.55], [2.37, 4.09, 38.91], [2.37, 1.01, 38.91], [3.78, 3.51, 37.74], [3.78, 1.59, 37.74], [2.37, 4.95, 36.88], [3.78, 2.55, 35.69], [2.37, 4.01, 34.85], [2.37, 1.09, 34.85], [3.78, 3.49, 33.74], [3.78, 1.6, 33.74], [2.37, 4.95, 32.9], [3.8, 2.53, 31.68], [2.37, 3.98, 30.84], [2.36, 1.08, 30.81], [3.79, 3.48, 29.68], [3.8, 1.66, 29.69], [2.35, 4.97, 28.98], [3.78, 12.17, 39.55], [2.37, 13.71, 38.91], [2.37, 10.63, 38.91], [3.78, 13.13, 37.74], [3.78, 11.21, 37.74], [2.37, 0.14, 36.88], [3.78, 12.17, 35.69], [2.37, 13.63, 34.85], [2.37, 10.71, 34.85], [3.78, 13.11, 33.74], [3.78, 11.22, 33.74], [2.37, 0.15, 32.89], [3.78, 12.16, 31.7], [2.37, 13.63, 30.78], [2.36, 10.73, 30.81], [3.79, 13.08, 29.71], [3.77, 11.29, 29.65], [2.4, 0.19, 28.86]], "largest_force_eV_per_A": 0.057}, "notes_on_the_results": {"warnings": ["The joined cell has rearranged, moving an atom of Zn in ZnAs by 2.0 Å, and another search could end elsewhere.", "The crystals have begun to react or mix, and the values include that. These atoms have lost at least half of their shortest bonds to their own crystal, and are bonded to the other: 1 Zn of ZnAs (from Zn to B).", "The comparison with measurements had no search of the whole zone, and took every spin–orbit shift from r²SCAN, so it doesn't test how the edges of ZnAs are found here."]}, "run_times": ["structure search with the learned potential PET-MAD and D3 (204 atoms): 579 s on 16 vCPUs (AMD EPYC).", "r²SCAN+rVV10 potentials and edges of a bulk crystal in our DFT code (16 atoms): 7 s on 16 vCPUs (AMD EPYC).", "HSE06 band edges of a bulk crystal in our DFT code (16 atoms): 13 s on 16 vCPUs (AMD EPYC).", "r²SCAN+rVV10 relaxation of a slab in our DFT code, 3 runs (96 to 204 atoms): 71 to 1,535 s each on 16 vCPUs (AMD EPYC, Intel Xeon).", "r²SCAN+rVV10 single point of a slab in our DFT code, 3 runs (96 to 204 atoms): 39 to 418 s each on 16 vCPUs (AMD EPYC).", "HSE06 band edges of ZnAs, at listed points and over the zone, in our DFT code (16 atoms): 15 s on 16 vCPUs (AMD EPYC)."]}